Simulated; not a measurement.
{"material": "P-6m2 MoP(10-10) on P4₂/mnm FeF₂(001)", "family": "metals on semiconductors and insulators", "design": {"substrate": "FeF2", "film": "MoP", "fit": 1}, "method": "One abrupt interface between two stoichiometric slabs in vacuum, at 0 K, with the film strained to the substrate. Indices are on the axes of each space group's standard setting. Each crystal was relaxed beforehand in r²SCAN+rVV10 in VASP. The learned potential PET-MAD ranked its faces and endings, and with D3 chose the arrangement, and but for magnetic metals and some other magnets set the film's thinning and inner displacements and each slab's far face, which DFT holds as they are. r²SCAN+rVV10 in our DFT code (PAW, 480 eV, dipole correction) relaxed up to 6 Å on each side of the interface, and the same atoms of each slab alone, for up to three pairs of endings. The values are those of the pair with the highest work of separation less the cost of its two cuts, which is the potential's less what the bare slabs gain in DFT. Band edges are those of the unstrained bulk crystals in HSE06, plus any spin–orbit shift from r²SCAN in VASP, lined up by the atoms' potentials in each slab's middle, and followed to the interface along any field there.", "check_against_measurements": {"summary": "The barriers were compared with published measurements on 249 pairs, whatever face was measured and with a pair's two barriers related by its measured gap, and were 0.45 eV off for electrons and 0.53 for holes (root mean square), with the largest misses on wide gaps. Their differences between two substrates under one metal beat predicting none, though for electrons only narrowly without the gaps of over 5 eV, but those between two metals on one substrate didn't: they were 0.44 eV off against 0.38, though 70% of those measured at 0.2 eV or more had the right sign. The works were compared with those of 62 pairs, mostly from liquid drops on ceramics or glass and then raised by 28% (the median by which the solid metals' calculated surface energies exceed their liquids' measured surface tensions), and were 0.76 J/m² too high on average, most of all on nitrides, SiC and diamond, and their differences were worse than predicting none (1.04 against 0.54 J/m²). The dipole is unchecked. Where two metals' barriers were calculated to differ by 0.65 eV or more, the measured difference was typically a third of that, so a ranking of metals is the calculation's, and may not hold in real contacts. The 25 electron barriers that were calculated at 0.6 eV or less, with 1.5 eV or more for holes, were 0.5 eV too low on average. About a fifth of the library was added after this comparison: most of its magnets, ordered alloys and semimetals, every crystal of over 24 atoms, and those with Pr, Nd or a noble gas. Eleven electron barriers with those metals, seven of them Cr's, were then 0.77 eV off, or 0.43 without Cr on BN, which was 2.2 eV too low. Three more were stopped unfinished.", "properties": {"electron barrier": {"bar": "missed, with an error in a change of substrate of 0.63 eV, against a bar of 0.40 and 1.31 for predicting no change", "least_change_taken_as_resolved": "0.65 eV"}, "hole barrier": {"bar": "missed, with an error in a change of substrate of 0.80 eV, against a bar of 0.40 and 1.71 for predicting no change", "least_change_taken_as_resolved": "0.8 eV"}}, "failed": {"a barrier's change between two metals on one substrate": "an error of 0.44 eV, against a bar of 0.40 and 0.38 for predicting no change", "work of separation": "an error in a change of 1.04 J/m², against a bar of 0.45 and 0.54 for predicting no change"}}, "known_limit": "Against measurements of liquid metals on crystals with a gap, this method's works of separation did worse than predicting no change. They are those of ideal, clean faces, and can be many times the measured ones, above all on diamond, SiC and nitrides.", "warnings": ["HSE06 can miss a magnet's gap by over 1 eV. It makes those of iron(III)'s and chromium(III)'s oxides too wide, and those of manganese(II)'s compounds too narrow.", "Nothing tests how far the two crystals would react in time, or whether this interface could be grown. Other faces, endings or oxygen contents can give very different values."], "caution": "Some of these results are doubtful; see the notes after them.", "substrate": {"formula": "FeF2", "space_group": "P4_2/mnm", "lattice_lengths_A": [4.618, 4.618, 3.331], "face": "(001)", "cells_in_the_ending": 1, "outer_planes_before_relaxing": "FeF₂, FeF₂ at 1.7 Å", "on_the_relaxed_bare_face": "each element's outermost atom lies at a depth of 0.0 Å for F and 0.2 Å for Fe", "space_group_note": "The group is that without the spins. The cell was relaxed in a magnetic order of lower symmetry.", "hse06_gap_eV": 3.71, "r2scan_rvv10_gap_without_spin_orbit_coupling_eV": 1.29, "spin_orbit_coupling_included": false, "bare_ionisation_energy_eV": 5.39, "bare_electron_affinity_eV": 1.68}, "film": {"formula": "MoP", "space_group": "P-6m2", "lattice_lengths_A": [3.229, 3.229, 3.18], "face": "(10-10)", "cells_in_the_ending": 1, "outer_planes_before_relaxing": "P, Mo at 0.9 Å, P at 2.8 Å", "on_the_relaxed_bare_face": "each element's outermost atom lies at a depth of 0.0 Å for P and 1.0 Å for Mo", "note": "The lattice lengths are the unstrained crystal's, and the bare levels the strained film's.", "bare_work_function_eV": 5.44}, "fit": "2 cells of MoP(10-10) on 1 of FeF₂(001), with [1-21-3] along [100], in 21.3 Å² and 62 atoms; the film is strained by +2.7% and +1.1% in the plane and −1.3% along its normal", "values": {"electron_barrier_eV": 2.12, "hole_barrier_eV": 1.59, "work_of_separation_J_per_m2": 1.52, "shortest_distance_across_A": 2.33, "interface_dipole_eV": 1.63}, "standard_errors": {"electron_barrier_eV": 0.05, "hole_barrier_eV": 0.05, "interface_dipole_eV": 0.05}, "definitions": {"electron_barrier_eV": "The substrate's conduction edge less the Fermi level.", "hole_barrier_eV": "The Fermi level less the substrate's valence edge.", "work_of_separation_J_per_m2": "The energy to part the interface into two relaxed slabs, with the film still strained.", "shortest_distance_across_A": "The shortest distance between an atom of the substrate and one of the film.", "interface_dipole_eV": "How far joining raises the film's levels against the substrate's, from where a common vacuum level puts them.", "standard_errors": "Rough allowances for tied endings, a field in a slab, charge in r²SCAN's bands or a semimetal's gap on the k-mesh. They aren't statistical, and leave out the method's own error."}, "search": ["the learned potential PET-MAD, with D3's dispersion, relaxed 32 placings, and has a work of separation of 0.88 J/m² for this one", "FeF₂ ends, before relaxing and in one cell of its face, in FeF₂, FeF₂ at 1.7 Å", "MoP ends, before relaxing and in one cell of its face, in P, Mo at 0.9 Å, P at 2.8 Å", "the potential has no spin, and was given Zn in place of Fe"], "other_endings": [], "bonding": "shortest distance across 2.33 Å (P–Fe, the film's atom first); contacts within 1.17 times their covalent radii and 0.7 Å of both atoms' shortest: P–Fe 9.4 per nm² at 2.33–2.36 Å", "magnetism": ["bulk FeF₂ is antiferromagnetic, with 3.7 µB on Fe, which came lowest from 7 collinear starts in VASP's r²SCAN before it was relaxed; longer and non-collinear orders weren't tried, and the real crystal's may differ", "in our DFT code's spheres, which differ from VASP's, its magnetic atoms nearest the interface have 3.2 µB on Fe, against 3.2 µB on Fe at the bare face; inside the slab they have 3.4 µB on Fe", "FeF₂'s cells are counted as magnetic ones, and its slab's moments needn't cancel", "with spins started as in the bulk, the joined cell has −1.0 µB, and its parts 0.0"], "moments_of_the_structures_atoms_bohr_magnetons": [-3.17, -0.04, -0.04, 3.35, -0.03, -0.03, -3.39, 0.01, 0.01, 3.38, -0.01, -0.01, -3.38, 0.0, 0.0, 3.38, -0.0, -0.0, -3.38, 0.0, 0.0, 3.38, -0.0, -0.0, -3.38, 0.0, 0.0, 3.39, -0.0, -0.01, -3.4, 0.0, 0.01, 3.48, -0.01, -0.01, -3.65, -0.03, -0.01, 3.23, -0.01, -0.01, -0.0, -0.0, -0.0, 0.0, 0.0, 0.0, 0.01, -0.0, -0.17, 0.05, 0.0, -0.0, -0.0, -0.0, 0.0, 0.0, 0.01, 0.0, -0.19, 0.05], "structure": {"cell_A": [[4.618, 0.0, 0.0], [0.0, 4.618, 0.0], [0.0, 0.0, 50.4]], "symbols": "Fe F F Fe F F Fe F F Fe F F Fe F F Fe F F Fe F F Fe F F Fe F F Fe F F Fe F F Fe F F Fe F F Fe F F Mo P Mo P Mo P Mo P Mo P Mo P Mo P Mo P Mo P Mo P", "substrate_atoms": 42, "positions_from_the_learned_potential_A": [[2.31, 2.31, 7.85], [3.61, 1.0, 7.64], [1.01, 3.61, 7.64], [4.62, 0.0, 9.13], [3.25, 3.24, 9.33], [1.37, 1.37, 9.33], [2.31, 2.31, 10.89], [3.71, 0.91, 10.82], [0.91, 3.72, 10.82], [0.0, 0.0, 12.42], [3.23, 3.23, 12.42], [1.39, 1.39, 12.42], [2.31, 2.31, 14.08], [3.7, 0.92, 14.08], [0.92, 3.7, 14.08], [0.0, 0.0, 15.75], [3.23, 3.23, 15.75], [1.39, 1.39, 15.75], [2.31, 2.31, 17.41], [3.7, 0.92, 17.41], [0.92, 3.7, 17.41], [0.0, 0.0, 19.08], [3.23, 3.23, 19.08], [1.39, 1.39, 19.08], [2.31, 2.31, 20.74], [3.7, 0.92, 20.74], [0.92, 3.7, 20.74], [0.0, 0.0, 22.41], [3.23, 3.23, 22.41], [1.39, 1.39, 22.41], [2.31, 2.31, 24.07], [3.7, 0.92, 24.07], [0.92, 3.7, 24.07], [0.01, 4.6, 25.61], [3.09, 3.34, 25.74], [1.48, 1.32, 25.62], [2.25, 2.31, 27.2], [3.95, 1.14, 27.16], [0.68, 3.57, 27.37], [0.1, 0.31, 28.76], [2.68, 3.24, 29.39], [1.88, 1.05, 28.55], [2.45, 0.72, 42.76], [0.14, 0.72, 42.12], [1.29, 1.87, 40.22], [3.6, 1.87, 39.32], [2.44, 0.72, 37.46], [0.13, 0.72, 36.55], [1.29, 1.87, 34.71], [3.6, 1.88, 33.81], [0.18, 3.0, 32.03], [0.06, 0.66, 31.0], [0.14, 3.03, 42.76], [2.45, 3.03, 42.12], [3.6, 4.18, 40.22], [1.29, 4.18, 39.32], [0.13, 3.03, 37.46], [2.44, 3.03, 36.55], [3.6, 4.19, 34.71], [1.29, 4.18, 33.81], [2.41, 0.75, 32.03], [2.5, 3.08, 31.06]], "relaxed_positions_A": [[2.31, 2.31, 7.85], [3.61, 1.0, 7.64], [1.01, 3.61, 7.64], [4.62, 0.0, 9.13], [3.25, 3.24, 9.33], [1.37, 1.37, 9.33], [2.31, 2.31, 10.89], [3.71, 0.91, 10.82], [0.91, 3.72, 10.82], [0.0, 0.0, 12.42], [3.23, 3.23, 12.42], [1.39, 1.39, 12.42], [2.31, 2.31, 14.08], [3.7, 0.92, 14.08], [0.92, 3.7, 14.08], [0.0, 0.0, 15.75], [3.23, 3.23, 15.75], [1.39, 1.39, 15.75], [2.31, 2.31, 17.41], [3.7, 0.92, 17.41], [0.92, 3.7, 17.41], [0.0, 0.0, 19.08], [3.23, 3.23, 19.08], [1.39, 1.39, 19.08], [2.31, 2.31, 20.74], [3.7, 0.92, 20.74], [0.92, 3.7, 20.74], [0.0, 0.0, 22.41], [3.23, 3.23, 22.41], [1.39, 1.39, 22.41], [2.31, 2.31, 24.07], [3.7, 0.92, 24.07], [0.92, 3.7, 24.07], [0.09, 4.6, 25.76], [3.31, 3.21, 25.7], [1.48, 1.38, 25.73], [2.49, 2.27, 27.4], [3.83, 0.91, 27.27], [1.12, 3.65, 27.3], [0.42, -0.25, 29.35], [3.58, 3.26, 28.69], [1.51, 1.21, 28.71], [1.71, 0.93, 42.8], [-0.6, 0.93, 42.16], [0.55, 2.08, 40.25], [2.86, 2.08, 39.35], [1.71, 0.93, 37.5], [-0.6, 0.93, 36.59], [0.55, 2.08, 34.74], [2.86, 2.08, 33.83], [-0.61, 3.27, 32.03], [-0.64, 0.95, 31.05], [-0.6, 3.24, 42.8], [1.71, 3.24, 42.16], [2.86, 4.39, 40.25], [0.55, 4.39, 39.35], [-0.6, 3.24, 37.5], [1.71, 3.24, 36.59], [2.86, 4.39, 34.74], [0.55, 4.39, 33.85], [1.66, 0.93, 32.03], [1.66, 3.26, 31.02]], "largest_force_eV_per_A": 0.036}, "notes_on_the_results": {"warnings": ["The slab of FeF₂ carries a field, by which its levels are put 0.34 eV higher at the interface than in its middle. The values are less sure for that.", "FeF₂'s d shells can be filled in several ways of nearly equal energy, and no lower one was sought, in the bulk or in a slab. Its gap and the work are less sure for that."]}, "run_times": ["structure search with the learned potential PET-MAD and D3 (62 atoms): 120 s on 16 vCPUs (AMD EPYC).", "r²SCAN+rVV10 potentials and edges of a bulk crystal in our DFT code (6 atoms): 6 s on 16 vCPUs (AMD EPYC).", "HSE06 band edges of a bulk crystal in our DFT code (6 atoms): 11 s on 16 vCPUs (AMD EPYC).", "r²SCAN+rVV10 relaxation of a slab in our DFT code, 5 runs (20 to 62 atoms): 36 to 1,419 s each on 16 vCPUs (AMD EPYC).", "r²SCAN+rVV10 single point of a slab in our DFT code, 3 runs (20 to 62 atoms): 13 to 671 s each on 16 vCPUs (AMD EPYC)."]}